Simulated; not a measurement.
{"formula": "La3Ni2P2N3", "space_group": "I4/mmm", "property": "plasma frequency and Fermi velocity", "method": {"name": "r²SCAN", "program": "The DFT code and BoltzTraP2 26.3.1", "known_error": "In our tests on 28 metals, its plasma frequencies missed the measured ones by 13% in the median and were mostly too high, most of all in the magnets Fe and FeSn, at 1.7 and 2.6 times the measured."}, "notes": ["BoltzTraP2 interpolated the bands from 302 irreducible k-points. The sums over the Fermi surface are at 300 K, without spin–orbit coupling. The plasma frequency is Drude's, unscreened. All electrons are taken to have one mean free path λ, which isn't calculated. Correlations that make electrons heavier are left out."], "values": {"plasma_frequency_eV": 3.09, "rms_fermi_velocity_1e5_m_per_s": 3.94, "resistivity_times_mean_free_path_1e-16_ohm_m2": 22.0, "lowest_plasma_frequency_eV": 1.19, "highest_plasma_frequency_eV": 3.69, "resistivity_times_mean_free_path_along_best_axis_1e-16_ohm_m2": 15.7, "resistivity_times_mean_free_path_along_worst_axis_1e-16_ohm_m2": 117}, "structure": {"cell": {"a": 3.803, "c": 21.396}, "sites": [["La", "2a", 0, 0, 0], ["La", "4e", 0, 0, 0.3766], ["Ni", "4d", 0, 0.5, 0.25], ["P", "4e", 0, 0, 0.1951], ["N", "2b", 0, 0, 0.5], ["N", "4e", 0, 0, 0.1152]], "relaxed_in": "r²SCAN", "starting_structure": "a guess, made by putting other elements into another crystal's structure, and relaxing or resizing it with learned potentials"}, "ground_state": {"method": "r²SCAN", "program": "dft", "energy_above_hull_meV_per_atom": 0, "magnetic_order": "none"}, "notes_on_the_results": {"notes": ["The plasma frequency is 3.69 eV in the ab plane and 1.19 along c, with a root mean square of 3.09. On their own k-mesh, these sums have 0.37 states per eV and atom at the Fermi level.", "The resistivity times λ is 15.7 × 10⁻¹⁶ Ω m² in the ab plane and 117 along c, with a harmonic mean of 22.0."]}, "run_times": {"this_property": ["r²SCAN single point with band energies (10 atoms, 288 k-points, bands at 65 k-points): 18 s on 4 vCPUs (AMD EPYC).", "r²SCAN single point with band energies, 4 runs (10 atoms, 288 k-points): from 11 s (bands at 132 k-points) to 23 s (bands at 302 k-points) on 16 vCPUs (AMD EPYC), summing to 71 s.", "BoltzTraP2, band interpolation and Boltzmann transport, 3 runs (10 atoms, 3 bands): from 2 s (65 irreducible k-points) to 2 s (302 irreducible k-points) on 4 vCPUs (AMD EPYC), summing to 6 s.", "Together these used 21 vCPU-minutes."]}}